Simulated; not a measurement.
{"material": "F-43m BeSe(110) on Fm-3m Mg₂Si(110)", "family": "junctions of semiconductors and insulators", "design": {"substrate": "Mg2Si", "film": "BeSe", "fit": 1}, "method": "One abrupt interface between two stoichiometric slabs in vacuum, at 0 K, with the film strained to the substrate. Each crystal was relaxed beforehand in r²SCAN+rVV10 in VASP. The learned potential PET-MAD ranked its faces and endings, and with D3 chose the arrangement, and but for a ferromagnet set the film's thinning and inner displacements and each slab's far face, which DFT holds as they are. r²SCAN+rVV10 in our DFT code (PAW, 480 eV, dipole correction) relaxed up to 6 Å on each side of the interface, and the same atoms of each slab alone, for up to three pairs of endings. The values are those of the pair with the highest work of separation less what its two cuts cost in the potential. Band edges are those of the unstrained bulk crystals in HSE06, plus any spin–orbit shift from r²SCAN in VASP, lined up by the atoms' potentials in each slab's middle, and followed to the interface along any field there.", "check_against_measurements": {"summary": "The valence offsets were compared with published measurements on 103 pairs, whatever face was measured, and the conduction offsets on 40, many of them derived from measured gaps. They were 0.91 and 0.93 eV off (root mean square). Half of the valence offsets were within 0.38 eV, but 19 missed by over 1 eV, and the worst by 3.9 eV. Sorted afterwards, those with a face that is said to be made neutral by a partly filled plane, or with a warning of a field, did no better than predicting no change, and those with a gap of over 6 eV were about 1.2 eV off. The work and the dipole are unchecked. About a fifth of the library was added after this comparison: most of its magnets, ordered alloys and semimetals, every crystal of over 24 atoms, and those with Pr, Nd or a noble gas.", "properties": {"valence offset": {"bar": "missed, with a mean error in a change of 0.92 eV, against a bar of 0.35 and 1.76 for predicting no change", "least_change_taken_as_resolved": "0.95 eV"}, "conduction offset": {"bar": "missed, with a mean error in a change of 0.70 eV, against a bar of 0.35 and 1.42 for predicting no change", "least_change_taken_as_resolved": "0.95 eV"}}}, "known_limit": "Our DFT code often warns that a k-mesh, which is shifted off Γ, lacks the crystal's symmetry. For 107 bulk crystals with that warning, the HSE06 gaps were within 0.1 eV of VASP's. Its effect on the slabs is untested.", "warnings": ["Nothing tests whether the two crystals would react, or whether this interface could be grown. Other faces, endings or oxygen contents can give very different values."], "substrate": {"formula": "Mg2Si", "space_group": "Fm-3m", "lattice_lengths_A": [6.322, 6.322, 6.322], "face": "(110)", "cells_in_the_ending": 1, "outer_planes_before_relaxing": "Mg₂Si, Mg₂Si at 2.2 Å", "hse06_gap_eV": 0.54, "spin_orbit_coupling_included": false, "bare_ionisation_energy_eV": 4.21, "bare_electron_affinity_eV": 3.67}, "film": {"formula": "BeSe", "space_group": "F-43m", "lattice_lengths_A": [5.156, 5.156, 5.156], "face": "(110)", "cells_in_the_ending": 1, "outer_planes_before_relaxing": "BeSe, BeSe at 1.8 Å", "hse06_gap_eV": 3.34, "spin_orbit_coupling_included": true, "bare_ionisation_energy_eV": 6.4, "bare_electron_affinity_eV": 3.06}, "fit": "3 cells of BeSe(110) on 2 of Mg₂Si(110), with [1-1-2] along [001], in 56.5 Å² and 120 atoms; the film is strained by +0.1% and +0.1% in the plane and +0.1% along its normal", "values": {"valence_offset_eV": -1.44, "conduction_offset_eV": 1.36, "work_of_separation_J_per_m2": 0.45, "shortest_distance_across_A": 2.41, "interface_dipole_eV": 0.75, "alignment": "straddling (type I), with the lower conduction edge in Mg₂Si and the higher valence edge in Mg₂Si"}, "standard_errors": {}, "definitions": {"valence_offset_eV": "The film's valence edge less the substrate's.", "conduction_offset_eV": "The film's conduction edge less the substrate's.", "work_of_separation_J_per_m2": "The energy to part the interface into two relaxed slabs, with the film still strained.", "shortest_distance_across_A": "The shortest distance between an atom of the substrate and one of the film.", "interface_dipole_eV": "How far joining raises the film's levels against the substrate's, from where a common vacuum level puts them."}, "search": ["the learned potential PET-MAD, with D3's dispersion, relaxed 32 placings, and has a work of separation of 0.55 J/m² for this one", "Mg₂Si ends, before relaxing and in one cell of its face, in Mg₂Si, Mg₂Si at 2.2 Å", "BeSe ends, before relaxing and in one cell of its face, in BeSe, BeSe at 1.8 Å"], "other_endings": [], "bonding": "shortest distance across 2.41 Å (Be–Si, the film's atom first); contacts within 1.17 times their covalent radii and 0.7 Å of both atoms' shortest: Be–Si 1.8 per nm² at 2.41 Å, Se–Mg 3.5 per nm² at 2.59–2.68 Å", "structure": {"cell_A": [[0.0, 6.322, 0.0], [-8.94, 0.0, 0.0], [0.0, 0.0, 53.76]], "symbols": "Mg Mg Si Mg Mg Si Mg Mg Si Mg Mg Si Mg Mg Si Mg Mg Si Mg Mg Si Mg Mg Si Mg Mg Si Mg Mg Si Mg Mg Si Mg Mg Si Mg Mg Si Mg Mg Si Mg Mg Si Mg Mg Si Mg Mg Si Mg Mg Si Mg Mg Si Mg Mg Si Be Se Be Se Be Se Be Se Be Se Be Se Be Se Be Se Be Se Be Se Be Se Be Se Be Se Be Se Be Se Be Se Be Se Be Se Be Se Be Se Be Se Be Se Be Se Be Se Be Se Be Se Be Se Be Se Be Se Be Se", "substrate_atoms": 60, "positions_from_the_learned_potential_A": [[-4.47, 4.61, 7.55], [-4.47, 1.7, 7.55], [-2.24, 3.16, 7.43], [-2.23, 1.61, 9.67], [-2.23, 4.72, 9.67], [-4.47, 0.0, 9.65], [-4.47, 4.74, 11.92], [-4.47, 1.58, 11.92], [-2.24, 3.16, 11.92], [-2.24, 1.58, 14.16], [-2.24, 4.74, 14.16], [-4.47, 0.0, 14.16], [-4.47, 4.74, 16.39], [-4.47, 1.58, 16.39], [-2.24, 3.16, 16.39], [-2.24, 1.58, 18.63], [-2.24, 4.74, 18.63], [-4.47, 0.0, 18.63], [-4.47, 4.74, 20.86], [-4.47, 1.58, 20.86], [-2.24, 3.16, 20.86], [-2.23, 1.55, 23.08], [-2.22, 4.74, 23.08], [-4.48, 6.32, 23.05], [-4.44, 4.78, 25.26], [-4.5, 1.66, 25.25], [-2.22, 3.13, 25.28], [-2.17, 1.5, 27.4], [-2.34, 4.81, 27.37], [-4.41, 0.17, 27.32], [-0.0, 4.61, 7.55], [-0.0, 1.7, 7.55], [-6.71, 3.16, 7.43], [-6.7, 1.61, 9.67], [-6.7, 4.72, 9.67], [-8.94, 0.0, 9.65], [0.0, 4.74, 11.92], [0.0, 1.58, 11.92], [-6.71, 3.16, 11.92], [-6.71, 1.58, 14.16], [-6.71, 4.74, 14.16], [0.0, 0.0, 14.16], [0.0, 4.74, 16.39], [0.0, 1.58, 16.39], [-6.71, 3.16, 16.39], [-6.71, 1.58, 18.63], [-6.71, 4.74, 18.63], [0.0, 0.0, 18.63], [0.0, 4.74, 20.86], [0.0, 1.58, 20.86], [-6.71, 3.16, 20.86], [-6.72, 1.58, 23.1], [-6.72, 4.75, 23.11], [-8.94, 0.0, 23.08], [-0.02, 4.71, 25.33], [-8.92, 1.53, 25.33], [-6.72, 3.18, 25.38], [-6.88, 1.57, 27.66], [-6.65, 4.96, 27.43], [-0.05, 6.21, 27.56], [-0.75, 1.61, 45.78], [-8.78, 6.06, 46.33], [-0.53, 5.08, 44.45], [-8.73, 2.97, 44.39], [-0.54, 1.9, 42.56], [-8.74, 6.12, 42.58], [-0.54, 5.07, 40.76], [-8.74, 2.96, 40.76], [-0.54, 1.91, 38.94], [-8.74, 6.12, 38.94], [-0.54, 5.07, 37.11], [-8.74, 2.96, 37.11], [-0.54, 1.91, 35.29], [-8.74, 6.12, 35.29], [-0.55, 5.08, 33.47], [-8.76, 2.97, 33.43], [-0.54, 1.94, 31.57], [-8.77, 6.16, 31.64], [-0.49, 5.21, 29.72], [-8.66, 3.07, 29.65], [-3.73, 3.71, 45.78], [-2.82, 1.84, 46.33], [-3.51, 0.86, 44.45], [-2.77, 5.07, 44.39], [-3.52, 4.01, 42.56], [-2.78, 1.9, 42.58], [-3.52, 0.85, 40.76], [-2.77, 5.07, 40.76], [-3.52, 4.02, 38.94], [-2.77, 1.91, 38.94], [-3.52, 0.85, 37.11], [-2.77, 5.07, 37.11], [-3.52, 4.02, 35.29], [-2.77, 1.91, 35.29], [-3.48, 0.84, 33.43], [-2.77, 5.04, 33.48], [-3.46, 3.89, 31.71], [-2.78, 1.8, 31.49], [-3.76, 0.52, 29.66], [-2.73, 4.88, 29.91], [-6.71, 5.82, 45.78], [-5.8, 3.95, 46.33], [-6.5, 2.97, 44.45], [-5.75, 0.86, 44.39], [-6.5, 6.12, 42.56], [-5.76, 4.01, 42.58], [-6.5, 2.96, 40.76], [-5.75, 0.85, 40.76], [-6.5, 6.12, 38.94], [-5.75, 4.02, 38.94], [-6.5, 2.96, 37.11], [-5.75, 0.85, 37.11], [-6.5, 6.12, 35.29], [-5.75, 4.02, 35.29], [-6.52, 2.97, 33.53], [-5.73, 0.89, 33.53], [-6.59, 6.16, 31.82], [-5.7, 4.11, 31.76], [-6.73, 2.8, 30.49], [-5.91, 0.89, 30.03]], "relaxed_positions_A": [[-4.47, 4.61, 7.55], [-4.47, 1.7, 7.55], [-2.24, 3.16, 7.43], [-2.23, 1.61, 9.67], [-2.23, 4.72, 9.67], [-4.47, 0.0, 9.65], [-4.47, 4.74, 11.92], [-4.47, 1.58, 11.92], [-2.24, 3.16, 11.92], [-2.24, 1.58, 14.16], [-2.24, 4.74, 14.16], [-4.47, 0.0, 14.16], [-4.47, 4.74, 16.39], [-4.47, 1.58, 16.39], [-2.24, 3.16, 16.39], [-2.24, 1.58, 18.63], [-2.24, 4.74, 18.63], [-4.47, 0.0, 18.63], [-4.47, 4.74, 20.86], [-4.47, 1.58, 20.86], [-2.24, 3.16, 20.86], [-2.23, 1.55, 23.09], [-2.22, 4.74, 23.09], [-4.48, 6.32, 23.06], [-4.43, 4.77, 25.28], [-4.49, 1.64, 25.26], [-2.22, 3.13, 25.31], [-2.16, 1.5, 27.43], [-2.33, 4.81, 27.4], [-4.42, 0.13, 27.37], [-0.0, 4.61, 7.55], [-0.0, 1.7, 7.55], [-6.71, 3.16, 7.43], [-6.7, 1.61, 9.67], [-6.7, 4.72, 9.67], [-8.94, 0.0, 9.65], [0.0, 4.74, 11.92], [0.0, 1.58, 11.92], [-6.71, 3.16, 11.92], [-6.71, 1.58, 14.16], [-6.71, 4.74, 14.16], [0.0, 0.0, 14.16], [0.0, 4.74, 16.39], [0.0, 1.58, 16.39], [-6.71, 3.16, 16.39], [-6.71, 1.58, 18.63], [-6.71, 4.74, 18.63], [0.0, 0.0, 18.63], [0.0, 4.74, 20.86], [0.0, 1.58, 20.86], [-6.71, 3.16, 20.86], [-6.71, 1.58, 23.1], [-6.72, 4.75, 23.11], [-8.94, 0.0, 23.09], [-0.02, 4.71, 25.34], [-8.93, 1.53, 25.35], [-6.71, 3.18, 25.4], [-6.86, 1.54, 27.64], [-6.66, 4.93, 27.46], [-0.05, 6.21, 27.59], [-0.75, 1.61, 45.84], [-8.77, 6.07, 46.38], [-0.53, 5.09, 44.51], [-8.72, 2.98, 44.45], [-0.54, 1.91, 42.62], [-8.73, 6.13, 42.64], [-0.53, 5.08, 40.82], [-8.73, 2.97, 40.82], [-0.53, 1.92, 38.99], [-8.73, 6.13, 38.99], [-0.53, 5.08, 37.17], [-8.73, 2.97, 37.17], [-0.53, 1.92, 35.34], [-8.73, 6.13, 35.34], [-0.54, 5.09, 33.51], [-8.75, 2.98, 33.49], [-0.54, 1.95, 31.62], [-8.76, 6.17, 31.68], [-0.47, 5.22, 29.74], [-8.67, 3.08, 29.72], [-3.73, 3.72, 45.84], [-2.81, 1.85, 46.38], [-3.51, 0.87, 44.51], [-2.76, 5.08, 44.45], [-3.52, 4.02, 42.62], [-2.77, 1.91, 42.64], [-3.51, 0.86, 40.82], [-2.77, 5.08, 40.82], [-3.51, 4.03, 38.99], [-2.77, 1.92, 38.99], [-3.51, 0.86, 37.17], [-2.77, 5.08, 37.17], [-3.51, 4.03, 35.34], [-2.77, 1.92, 35.34], [-3.48, 0.85, 33.47], [-2.76, 5.05, 33.53], [-3.44, 3.9, 31.74], [-2.78, 1.81, 31.54], [-3.76, 0.5, 29.68], [-2.71, 4.9, 29.96], [-6.71, 5.83, 45.84], [-5.79, 3.96, 46.38], [-6.49, 2.98, 44.51], [-5.74, 0.87, 44.45], [-6.5, 6.13, 42.62], [-5.75, 4.02, 42.64], [-6.49, 2.97, 40.82], [-5.75, 0.86, 40.82], [-6.49, 6.13, 38.99], [-5.75, 4.03, 38.99], [-6.49, 2.97, 37.17], [-5.75, 0.86, 37.17], [-6.49, 6.13, 35.34], [-5.75, 4.03, 35.34], [-6.51, 2.98, 33.57], [-5.73, 0.89, 33.58], [-6.58, 6.17, 31.84], [-5.7, 4.12, 31.8], [-6.73, 2.81, 30.53], [-5.9, 0.92, 30.07]], "largest_force_eV_per_A": 0.016}, "run_times": ["structure search with the learned potential PET-MAD and D3 (120 atoms): 177 s on 16 vCPUs (AMD EPYC).", "r²SCAN+rVV10 potentials and edges of a bulk crystal in our DFT code, 2 runs (2 to 3 atoms): 5 s each on 16 vCPUs (AMD EPYC, Intel Xeon).", "HSE06 band edges of a bulk crystal in our DFT code, 2 runs (2 to 3 atoms): 7 to 9 s each on 16 vCPUs (AMD EPYC).", "r²SCAN+rVV10 relaxation of a slab in our DFT code, 3 runs (60 to 120 atoms): 25 to 184 s each on 16 vCPUs (AMD EPYC).", "r²SCAN+rVV10 single point of a slab in our DFT code, 3 runs (60 to 120 atoms): 33 to 158 s each on 16 vCPUs (AMD EPYC)."]}